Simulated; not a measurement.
{"formula": "Pt2ZrGa", "space_group": "P6_3/mmc", "property": "plasma frequency and Fermi velocity", "method": {"name": "r²SCAN", "program": "The DFT code and BoltzTraP2 26.3.1", "known_error": "In our tests on 28 metals, its plasma frequencies missed the measured ones by 13% in the median and were mostly too high, most of all in the magnets Fe and FeSn, at 1.7 and 2.6 times the measured."}, "notes": ["BoltzTraP2 interpolated the bands from 135 irreducible k-points. The sums over the Fermi surface are at 300 K, without spin–orbit coupling. The plasma frequency is Drude's, unscreened. All electrons are taken to have one mean free path λ, which isn't calculated. Correlations that make electrons heavier are left out."], "caution": "The crystal's structure or ground state is in some doubt; see the notes after the results.", "structure": {"cell": {"a": 4.29, "c": 8.645}, "sites": [["Pt", "4f", "1/3", "2/3", 0.5878], ["Zr", "2c", "1/3", "2/3", 0.25], ["Ga", "2a", 0, 0, 0]], "relaxed_in": "r²SCAN", "starting_structure": "a guess, made by putting other elements into a known structure and scaling its cell"}, "values": {"plasma_frequency_eV": 4.34, "rms_fermi_velocity_1e5_m_per_s": 4.8, "resistivity_times_mean_free_path_1e-16_ohm_m2": 14.1, "lowest_plasma_frequency_eV": 3.16, "highest_plasma_frequency_eV": 4.83, "resistivity_times_mean_free_path_along_best_axis_1e-16_ohm_m2": 12.1, "resistivity_times_mean_free_path_along_worst_axis_1e-16_ohm_m2": 21.2}, "ground_state": {"method": "r²SCAN", "program": "dft", "energy_above_hull_meV_per_atom": 0, "magnetic_order": "none"}, "notes_on_the_results": {"notes": ["The plasma frequency is 4.83 eV in the ab plane and 3.16 along c, with a root mean square of 4.34. On their own k-mesh, these sums have 0.54 states per eV and atom at the Fermi level.", "The resistivity times λ is 12.1 × 10⁻¹⁶ Ω m² in the ab plane and 21.2 along c, with a harmonic mean of 14.1.", "The remaining notes are on the crystal's structure and ground state.", "Learned potentials relaxed some other structures of this formula and put them higher, and DFT didn't calculate them, so one may still be lower."]}, "run_times": {"this_property": ["r²SCAN single point with band energies, 2 runs (8 atoms, 405 k-points): 16 s (bands at 64 k-points) and 23 s (bands at 135 k-points) on 4 vCPUs (Intel Xeon).", "r²SCAN single point with band energies (8 atoms, 405 k-points, bands at 320 k-points): 8 s on 16 vCPUs (AMD EPYC).", "BoltzTraP2, band interpolation and Boltzmann transport, 2 runs (8 atoms, 4 bands): 7 s (64 irreducible k-points) and 8 s (135 irreducible k-points) on 4 vCPUs.", "Together these used 5.7 vCPU-minutes."]}}